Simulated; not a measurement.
{"material": "Fm-3m Ba₂MgWO₆(100) on I4mm BaSrTi₂O₆(110) [perovskite (100)]", "family": "junctions of semiconductors and insulators", "design": {"substrate": "BaSrTi2O6", "film": "Ba2MgWO6", "fit": 1}, "method": "One abrupt interface between two stoichiometric slabs in vacuum, at 0 K, with the film strained to the substrate. Indices are on the axes of each space group's standard setting. Each crystal was relaxed beforehand in r²SCAN+rVV10 in VASP. The learned potential PET-MAD ranked its faces and endings, and with D3 chose the arrangement, and but for magnetic metals and some other magnets set the film's thinning and inner displacements and each slab's far face, which DFT holds as they are. r²SCAN+rVV10 in our DFT code (PAW, 480 eV, dipole correction) relaxed up to 6 Å on each side of the interface, and the same atoms of each slab alone, for up to three pairs of endings. The values are those of the pair with the highest work of separation less the cost of its two cuts, which is the potential's less what the bare slabs gain in DFT. Band edges are those of the unstrained bulk crystals in HSE06, plus any spin–orbit shift from r²SCAN in VASP, lined up by the atoms' potentials in each slab's middle, and followed to the interface along any field there.", "check_against_measurements": {"summary": "The valence offsets were compared with published measurements on 103 pairs, whatever face was measured, and the conduction offsets on 40, many of them derived from measured gaps. They were 0.91 and 0.93 eV off (root mean square). Half of the valence offsets were within 0.38 eV, but 19 missed by over 1 eV, and the worst by 3.9 eV. Sorted afterwards, those with a face that is said to be made neutral by a partly filled plane, or with a warning of a field, did no better than predicting no change, and those with a gap of over 6 eV were about 1.2 eV off. The work and the dipole are unchecked. About a fifth of the library was added after this comparison: most of its magnets, ordered alloys and semimetals, every crystal of over 24 atoms, and those with Pr, Nd or a noble gas.", "properties": {"valence offset": {"bar": "missed, with a mean error in a change of 0.92 eV, against a bar of 0.35 and 1.76 for predicting no change", "least_change_taken_as_resolved": "0.95 eV"}, "conduction offset": {"bar": "missed, with a mean error in a change of 0.70 eV, against a bar of 0.35 and 1.42 for predicting no change", "least_change_taken_as_resolved": "0.95 eV"}}}, "known_limit": "Our DFT code often warns that a k-mesh, which is shifted off Γ, lacks the crystal's symmetry. For 107 bulk crystals with that warning, the HSE06 gaps were within 0.1 eV of VASP's. Its effect on the slabs is untested.", "warnings": ["BaSrTi₂O₆ is a small ordered cell, which stands for a crystal whose mixed atoms are usually disordered. Its gap and band edges may differ from a random one's by a few tenths of an eV.", "Nothing tests how far the two crystals would react in time, or whether this interface could be grown. Other faces, endings or oxygen contents can give very different values."], "substrate": {"formula": "BaSrTi2O6", "space_group": "I4mm", "lattice_lengths_A": [5.577, 5.577, 7.928], "face": "(110)", "cells_in_the_ending": 1, "outer_planes_before_relaxing": "Ti₂O₄, BaSrO₂ at 2.0 Å", "on_the_relaxed_bare_face": "each element's outermost atom lies at a depth of 0.0 Å for O, 0.1 Å for Ti, 1.8 Å for Sr and 1.9 Å for Ba", "hse06_gap_eV": 3.31, "r2scan_rvv10_gap_without_spin_orbit_coupling_eV": 2.23, "spin_orbit_coupling_included": true, "bare_ionisation_energy_eV": 7.32, "bare_electron_affinity_eV": 4.01}, "film": {"formula": "Ba2MgWO6", "space_group": "Fm-3m", "lattice_lengths_A": [8.076, 8.076, 8.076], "face": "(100)", "cells_in_the_ending": 1, "outer_planes_before_relaxing": "Ba₂O₂, MgWO₄ at 2.1 Å", "on_the_relaxed_bare_face": "each element's outermost atom lies at a depth of 0.0 Å for O, 0.2 Å for Ba, 2.1 Å for Mg and 2.2 Å for W", "note": "The lattice lengths are the unstrained crystal's, and the bare levels the strained film's.", "hse06_gap_eV": 4.29, "r2scan_rvv10_gap_without_spin_orbit_coupling_eV": 3.31, "spin_orbit_coupling_included": true, "bare_ionisation_energy_eV": 4.95, "bare_electron_affinity_eV": 0.66}, "fit": "1 cell of Ba₂MgWO₆(100) on 1 of BaSrTi₂O₆(110), with [01-1] along [1-11], in 31.3 Å² and 100 atoms; the film is strained by −1.8% and −2.3% in the plane and +2.0% along its normal", "values": {"valence_offset_eV": -0.47, "conduction_offset_eV": 0.51, "work_of_separation_J_per_m2": 2.86, "shortest_distance_across_A": 1.85, "interface_dipole_eV": -2.84, "alignment": "straddling (type I), with the lower conduction edge in BaSrTi₂O₆ and the higher valence edge in BaSrTi₂O₆"}, "standard_errors": {}, "definitions": {"valence_offset_eV": "The film's valence edge less the substrate's.", "conduction_offset_eV": "The film's conduction edge less the substrate's.", "work_of_separation_J_per_m2": "The energy to part the interface into two relaxed slabs, with the film still strained.", "shortest_distance_across_A": "The shortest distance between an atom of the substrate and one of the film.", "interface_dipole_eV": "How far joining raises the film's levels against the substrate's, from where a common vacuum level puts them."}, "search": ["the learned potential PET-MAD, with D3's dispersion, relaxed 48 placings of 6 pairs of endings, and has a work of separation of 2.91 J/m² for this one", "BaSrTi₂O₆ ends, before relaxing and in one cell of its face, in Ti₂O₄, BaSrO₂ at 2.0 Å", "Ba₂MgWO₆ ends, before relaxing and in one cell of its face, in Ba₂O₂, MgWO₄ at 2.1 Å", "BaSrTi₂O₆'s indices are on its ordered cell's axes, and its (110) is the (100) face of its parent perovskite"], "other_endings": ["in the same DFT with BaSrTi₂O₆ ending in BaSrO₂, Ti₂O₄ at 2.0 Å and Ba₂MgWO₆ ending in MgWO₄, Ba₂O₂ at 2.0 Å, which ranks 0.30 J/m² behind: valence offset −0.42 eV, conduction offset +0.57 eV, dipole +2.73 eV and work of separation 2.57 J/m², with a bare ionisation energy of 4.18 eV for BaSrTi₂O₆, a bare ionisation energy of 7.33 eV for Ba₂MgWO₆ and W–O nearest across (its joined cell's furthest atom, of O, moved 0.09 Å)", "in the same DFT with Ba₂MgWO₆ ending in MgWO₄, Ba₂O₂ at 2.0 Å, which ranks 0.61 J/m² behind: valence offset −0.23 eV, conduction offset +0.76 eV, dipole −0.22 eV and work of separation 2.26 J/m², with a bare ionisation energy of 7.33 eV for Ba₂MgWO₆ and W–O nearest across (its joined cell's furthest atom, of O, moved 0.23 Å)"], "bonding": "shortest distance across 1.85 Å (O–Ti, the film's atom first); contacts within 1.17 times their covalent radii and 0.7 Å of both atoms' shortest: O–Ti 6.4 per nm² at 1.85–2.20 Å, Ba–O 25.6 per nm² at 2.80–2.87 Å", "structure": {"cell_A": [[5.592, 0.0, 0.0], [-0.029, 5.591, 0.0], [0.0, 0.0, 51.84]], "symbols": "Ba Sr O O O Ti Ti O O O Ba Sr O O O Ti Ti O O O Ba Sr O O O Ti Ti O O O Ba Sr O O O Ti Ti O O O Ba Sr O O O Ti Ti O O O Mg W O O O O O Ba Ba O Mg W O O O O O Ba Ba O Mg W O O O O O Ba Ba O Mg W O O O O O Ba Ba O Mg W O O O O O Ba Ba O", "substrate_atoms": 50, "positions_from_the_learned_potential_A": [[2.77, 2.82, 6.79], [0.0, 0.01, 7.07], [2.72, 0.03, 6.8], [5.54, 2.87, 6.8], [1.34, 4.23, 8.74], [2.79, 0.01, 8.69], [-0.01, 2.8, 8.69], [4.12, 4.24, 8.72], [1.35, 1.45, 8.72], [4.15, 1.43, 8.7], [5.57, 0.02, 10.75], [2.78, 2.81, 10.75], [5.51, 2.84, 10.72], [2.75, 0.06, 10.72], [4.13, 1.45, 12.67], [-0.01, 2.79, 12.68], [2.77, 5.59, 12.68], [1.33, 1.46, 12.68], [4.11, 4.25, 12.68], [1.32, 4.25, 12.68], [2.76, 2.82, 14.65], [5.58, 0.01, 14.65], [2.74, 0.05, 14.65], [5.53, 2.85, 14.65], [1.32, 4.25, 16.62], [2.77, 5.59, 16.62], [-0.01, 2.79, 16.62], [4.11, 4.25, 16.62], [1.33, 1.46, 16.62], [4.13, 1.45, 16.63], [5.57, 0.02, 18.59], [2.77, 2.8, 18.59], [5.52, 2.84, 18.59], [2.75, 0.06, 18.59], [4.14, 1.46, 20.56], [5.57, 2.77, 20.6], [2.75, 5.56, 20.52], [1.34, 1.46, 20.57], [4.1, 4.27, 20.56], [1.34, 4.26, 20.57], [2.75, 2.81, 22.53], [5.55, 0.0, 22.55], [2.76, 0.05, 22.55], [5.53, 2.87, 22.51], [1.34, 4.28, 24.5], [2.73, 5.58, 24.43], [5.54, 2.77, 24.59], [4.12, 4.28, 24.51], [1.34, 1.44, 24.5], [4.16, 1.44, 24.51], [5.54, 2.84, 45.04], [2.76, 0.04, 44.87], [1.41, 4.3, 45.05], [4.07, 1.36, 45.05], [4.06, 4.31, 45.03], [1.43, 1.36, 45.03], [2.76, 0.04, 43.03], [5.55, 0.04, 43.04], [2.74, 2.83, 43.04], [5.54, 2.83, 42.88], [2.75, 0.04, 40.87], [5.54, 2.83, 40.94], [4.2, 1.47, 40.93], [1.28, 4.2, 40.93], [1.31, 1.5, 40.93], [4.17, 4.17, 40.93], [5.53, 2.83, 38.99], [2.74, 2.84, 38.87], [5.55, 0.04, 38.88], [2.75, 0.04, 38.76], [5.54, 2.83, 36.82], [2.75, 0.04, 36.82], [1.43, 4.23, 36.82], [4.05, 1.44, 36.82], [4.13, 4.33, 36.81], [1.35, 1.34, 36.82], [2.75, 0.04, 34.87], [5.55, 0.04, 34.76], [2.74, 2.83, 34.76], [5.54, 2.83, 34.64], [2.75, 0.04, 32.7], [5.54, 2.83, 32.7], [4.24, 1.43, 32.7], [1.24, 4.24, 32.7], [1.35, 1.54, 32.69], [4.13, 4.13, 32.7], [5.54, 2.83, 30.76], [2.74, 2.84, 30.64], [5.55, 0.04, 30.64], [2.75, 0.04, 30.52], [5.54, 2.83, 28.57], [2.75, 0.04, 28.6], [1.39, 4.28, 28.59], [4.1, 1.39, 28.59], [4.08, 4.29, 28.59], [1.4, 1.38, 28.59], [2.75, 0.04, 26.62], [5.55, 0.02, 26.53], [2.74, 2.83, 26.54], [5.54, 2.84, 26.43]], "relaxed_positions_A": [[2.77, 2.82, 6.79], [0.0, 0.01, 7.07], [2.72, 0.03, 6.8], [5.54, 2.87, 6.8], [1.34, 4.23, 8.74], [2.79, 0.01, 8.69], [-0.01, 2.8, 8.69], [4.12, 4.24, 8.72], [1.35, 1.45, 8.72], [4.15, 1.43, 8.7], [5.57, 0.02, 10.75], [2.78, 2.81, 10.75], [5.51, 2.84, 10.72], [2.75, 0.06, 10.72], [4.13, 1.45, 12.67], [-0.01, 2.79, 12.68], [2.77, 5.59, 12.68], [1.33, 1.46, 12.68], [4.11, 4.25, 12.68], [1.32, 4.25, 12.68], [2.76, 2.82, 14.65], [5.58, 0.01, 14.65], [2.74, 0.05, 14.65], [5.53, 2.85, 14.65], [1.32, 4.25, 16.62], [2.77, 5.59, 16.62], [-0.01, 2.79, 16.62], [4.11, 4.25, 16.62], [1.33, 1.46, 16.62], [4.13, 1.45, 16.63], [5.57, 0.02, 18.59], [2.77, 2.8, 18.59], [5.52, 2.84, 18.59], [2.75, 0.06, 18.59], [4.14, 1.46, 20.56], [5.56, 2.76, 20.6], [2.75, 5.56, 20.53], [1.34, 1.46, 20.57], [4.11, 4.27, 20.56], [1.34, 4.27, 20.57], [2.75, 2.81, 22.54], [5.57, -0.01, 22.55], [2.75, 0.05, 22.55], [5.53, 2.87, 22.51], [1.33, 4.27, 24.51], [2.75, 5.58, 24.43], [5.56, 2.78, 24.59], [4.12, 4.28, 24.51], [1.33, 1.44, 24.51], [4.14, 1.44, 24.51], [5.54, 2.83, 45.06], [2.76, 0.04, 44.89], [1.41, 4.3, 45.07], [4.08, 1.36, 45.08], [4.06, 4.31, 45.05], [1.43, 1.36, 45.05], [2.76, 0.03, 43.05], [5.55, 0.04, 43.06], [2.74, 2.83, 43.06], [5.54, 2.83, 42.9], [2.76, 0.04, 40.9], [5.54, 2.83, 40.96], [4.2, 1.47, 40.95], [1.28, 4.2, 40.95], [1.31, 1.49, 40.95], [4.17, 4.17, 40.95], [5.54, 2.83, 39.01], [2.74, 2.83, 38.9], [5.55, 0.04, 38.9], [2.76, 0.04, 38.78], [5.54, 2.83, 36.84], [2.76, 0.04, 36.84], [1.43, 4.23, 36.84], [4.05, 1.44, 36.84], [4.13, 4.33, 36.83], [1.35, 1.33, 36.84], [2.76, 0.04, 34.89], [5.55, 0.04, 34.78], [2.74, 2.83, 34.78], [5.54, 2.83, 34.66], [2.76, 0.04, 32.72], [5.54, 2.83, 32.72], [4.24, 1.43, 32.72], [1.24, 4.23, 32.72], [1.35, 1.53, 32.71], [4.13, 4.13, 32.72], [5.54, 2.83, 30.78], [2.74, 2.83, 30.65], [5.55, 0.04, 30.65], [2.76, 0.04, 30.53], [5.54, 2.83, 28.57], [2.76, 0.04, 28.61], [1.39, 4.27, 28.6], [4.1, 1.39, 28.6], [4.08, 4.28, 28.6], [1.4, 1.38, 28.6], [2.76, 0.04, 26.63], [5.56, 0.02, 26.53], [2.75, 2.83, 26.54], [5.54, 2.84, 26.44]], "largest_force_eV_per_A": 0.009}, "run_times": ["structure search with the learned potential PET-MAD and D3 (100 atoms): 353 s on 16 vCPUs (AMD EPYC).", "r²SCAN+rVV10 potentials and edges of a bulk crystal in our DFT code, 2 runs (10 atoms): 10 to 14 s each on 16 vCPUs (AMD EPYC).", "HSE06 band edges of a bulk crystal in our DFT code, 2 runs (10 atoms): 11 to 14 s each on 16 vCPUs (AMD EPYC).", "r²SCAN+rVV10 relaxation of a slab in our DFT code, 7 runs (50 to 100 atoms): 49 to 520 s each on 16 vCPUs (Intel Xeon).", "r²SCAN+rVV10 single point of a slab in our DFT code, 7 runs (50 to 100 atoms): 19 to 108 s each on 16 vCPUs (AMD EPYC, Intel Xeon)."]}